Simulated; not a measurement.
{"formula": "Sr3Rh4Al12", "space_group": "P6_3/mmc", "property": "orbital make-up of the electronic states", "method": {"name": "r²SCAN, with Löwdin's projections of the states", "program": "our DFT code", "known_error": "In our tests on 61 crystals, our DFT code and VASP agreed within 0.05 eV on a centre and 1 point on a share nine times in ten, but another choice of orbitals often changes a share by 10 to 60% of itself, and typically moves a centre by 0.1 eV, or by 0.3 for an early metal's d and 0.7 for a metal's p."}, "notes": ["Our DFT code projects the states on free atoms' orbitals, made orthogonal by Löwdin's method, and our own script averages over energy, so counts and shares are approximate.", "A shell's centre is the mean energy of the middle 80% of its filled states, over all its element's atoms, and its marks are the means around their 10% and 90% points. Its count includes its share of the bonds, so a formally empty shell has one too.", "Energies are from the Fermi level, and states are counted down to −12 eV, or −17 for Al 3p. A shell may have gaps between its marks, so its centre is a mean and needn't be a level. Weight in a distant band can pull a mark far out, and the centre too.", "Densities of states are of both spins, and are converged to about 5%, except beside narrow peaks and in dips. Those at the Fermi level are averaged over about 0.1 eV, so beside a steep edge they take in its tail.", "The rest of the states lies in shells that aren't named, such as most elements' outer s, or in no orbital, as between the atoms. Most metals' empty p shells aren't projected on, so their neighbours' counts and shares take in part of that weight.", "The empty d shell of Sr is projected on for the shares, and not for the counts.", "The d shell of Sr is wide enough to take in part of the neighbours' states, so its weight at the Fermi level can be too high."], "values": {"filled_shells": {"Rh 4d": {"electrons_per_atom": 8.5, "centre_eV": -2.99, "lower_mark_eV": -4.7, "upper_mark_eV": -1.5}, "Al 3p": {"electrons_per_atom": 2.2, "centre_eV": -3.46, "lower_mark_eV": -7.4, "upper_mark_eV": -0.8}}, "states_at_the_fermi_level_per_eV_per_atom": 0.27, "mean_states_per_eV_per_atom_in_ranges_from_the_fermi_level": {"−1.5 to 0 eV": 0.38, "−0.3 to 0 eV": 0.23, "0 to 0.3 eV": 0.25, "0 to 1.5 eV": 0.27}, "shares_at_the_fermi_level_percent": {"Al 3p": 52, "Sr 4d": 20, "Rh 4d": 16, "the rest": 12}, "states_at_the_fermi_level_per_eV_per_atom_of_its_element": {"Sr 4d": 0.35, "Rh 4d": 0.21, "Al 3p": 0.22}}, "structure": {"cell": {"a": 8.947, "c": 9.668}, "sites": [["Sr", "6h", 0.1936, 0.3872, 0.25], ["Rh", "2a", 0, 0, 0], ["Rh", "6g", 0.5, 0, 0], ["Al", "2b", 0, 0, 0.25], ["Al", "4f", "1/3", "2/3", 0.5094], ["Al", "6h", 0.5633, 0.1266, 0.25], ["Al", "12k", 0.1622, 0.3244, 0.5781]], "relaxed_in": "r²SCAN", "starting_structure": "a guess, made by putting other elements into another crystal's structure, and relaxing or resizing it with learned potentials"}, "ground_state": {"method": "r²SCAN", "program": "our DFT code", "energy_above_hull_meV_per_atom": 0, "magnetic_order": "none"}, "notes_on_the_results": {"notes": ["Within 1.5 eV of the Fermi level the density of states, per eV and atom and averaged over about 0.1 eV, is highest (0.52) at −1.45 eV. Within 1.5 eV of the Fermi level it is lowest (0.17) at +0.30 eV."]}, "run_times": {"this_property": ["Our DFT code, r²SCAN single point with density of states, 2 runs (38 atoms, 100 k-points, 567-point k-mesh for the density of states): 75 s to 2.1 min each on 16 vCPUs (Intel Xeon).", "Of these, the runs added for the analysis of the shells (methods run: r²SCAN) used 33 vCPU-minutes.", "Of these, the runs added for the analysis of the Fermi level (methods run: r²SCAN) used 20 vCPU-minutes.", "A calculation may also rest on runs that weren't added for it."]}}